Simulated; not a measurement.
{"subject": "Diffusion of Al along the coincidence interface of Cu(111) with two sheets of 2H-MoS2", "series": ["Solutes and the host's own atoms diffusing along the coincidence interface of Cu(111) with two sheets of 2H-MoS2, in which the moving element changes", "Diffusion of Al along interfaces of Cu (fcc), in which the liner or cap changes"], "method": "Plane-wave PAW r²SCAN+rVV10, at a cutoff of 450 eV, with no spin–orbit coupling, zero-point energy, tunnelling or entropy. The periodic cell has 186 sites and one defect, 11.0 Å from its images. Its size is fixed, as are the atoms at its second interface, 12.5 Å away through the Cu and 11.8 Å on the other side. The sheets were kept from sliding as a whole. The perfect crystal's cell has 108 sites, and meshes that are about as dense. A learned potential proposed the defect's forms and the hops between them, some of several atoms at once, from 4.5 Å into the Cu, where heights are negative, to 1.0 Å beyond the interface. The guest wasn't tried on the sites of the MoS2 or inside that, where it may lie lower. An optimiser of ours then relaxed on r²SCAN+rVV10's forces the forms that might be lowest, and the forms and saddles of the lowest routes, aiming at 0.03 eV/Å, on 4 k-points and with a Gaussian smearing of 0.25 eV. Those runs had no spin. It passed by those of the host's hops that the potential, corrected by the case's DFT results, put about 0.3 eV or more under their route's top. Hops in which atoms pass from site to site in a ring round the cell were left out. Each relaxed hop was traced from end to end, in steps that move no atom by more than about 1 Å, so a short one may have no points but its ends and its top. No frequencies were calculated. Each energy is a single point on 24 k-points, with a search for lower electronic states, extrapolated from a smearing of 0.15 eV. There the program solves a few k-points and interpolates to the rest, and the search's trials take a coarser mesh. The other methods are such single points on r²SCAN+rVV10's deciding structures, on 24 k-points, scaled to their own volume of Cu: rev-vdW-DF2 (360 eV, lengths × 1.0138) and RPBE+D4 (360 eV, lengths × 0.998). Lengths, charges and moments are r²SCAN+rVV10's. A route is a chain of hops that carries Al on without end, at least partly along the named direction, and its migration barrier is its highest point over that defect's lowest form. A guest and its vacancy or extra atom travel together, within about half the cell's width, so routes on which they part are left out. Each activation energy counts from the lowest state in its own cell, so where the interface binds the mover it can have a higher one than the crystal and still carry more. An activation energy adds the cost of forming that defect from the lowest state of Al in the same cell, with the host's atoms taken from or given to the perfect crystal.", "known_errors": "In random cases without a gap, a second search, twice as hard and on another potential, changed the easiest direction's value by 0.03 eV on average (2% of the mean value), and by over 0.1 eV in 4 of 32, and the other direction's by 0.02 eV on average (1% of the mean value), and by over 0.1 eV in 3 of 32. In tests, mostly of metals' grain boundaries, a new search in a cell of about twice the area changed the easiest direction's value by 0.15 eV on average (8% of the mean value), and by over 0.1 eV in 7 of 12, and the other direction's by 0.13 eV on average (6% of the mean value), and by over 0.1 eV in 3 of 11. One ordered boundary or interface at 0 K isn't a real one, which is more disordered and has many routes.", "lab_check": "This sort missed its lab check, of activation energies along wires' interfaces. Differences between liners or caps were off by 0.39 eV, or 128% of their measured size. Real liners and caps are often amorphous, and ours are crystals.", "clean_interface": {"method": "r²SCAN+rVV10", "surface_cells_of_wire_and_partner": [19, 12], "angle_between_their_shortest_lattice_vectors_deg": 6.6, "wire_strain_percent": 0, "partner_principal_strains_percent": [-0.2, -0.2], "wire_thickness_A": 12.5, "partner_thickness_A": 11.7, "wire_atoms_in_a_full_layer": 19, "wire_atoms_added_at_the_interface": 0, "wires_outer_layers": [{"atoms": 19, "spacing_from_the_partners_first_layer_A": 2.32}], "pairs_across_the_interface": {"Cu-Mo": {"shortest_A": 3.98}, "Cu-S": {"shortest_A": 2.3, "within_2.84_A": {"pairs_per_nm2": 17.3, "mean_A": 2.55}}}, "work_of_separation_J_m2": 1.04, "work_of_parting_one_layer_within_the_wire_J_m2": 3.53, "found_by": "learned potentials' searches over translations and the number of the wire's atoms, with the lowest forms relaxed in r²SCAN+rVV10. The orientation and termination were chosen, and the interface was kept sharp."}, "in_the_perfect_crystal": [{"defect": "Al on a site", "searched": {"PET-MAD": {"starts": 5, "forms": 1}, "r²SCAN+rVV10": {"forms": 1}}, "forms": [{"form": "A", "Al": {"neighbours_A": {"Cu": [2.53, 2.53, 2.53, 2.53, 2.53, 2.53, 2.53, 2.53, 2.53, 2.53, 2.53, 2.53]}, "next_atom_beyond_those_A": 3.57, "Voronoi_volume_A3": 11.5, "from_the_nearest_Cu_site_A": 0.0, "Bader_charge_e": 1.8}, "over_the_lowest_form_eV": {"r²SCAN+rVV10": 0.0}}], "lowest_form_over_the_lowest_state_of_Al_here_eV": {"r²SCAN+rVV10": 0.0, "rev-vdW-DF2": 0.0, "RPBE+D4": 0.0}}, {"defect": "Al in place of Cu, with one Cu vacancy", "searched": {"PET-MAD": {"starts": 20, "forms": 7, "paths": 20}, "r²SCAN+rVV10": {"forms": 7, "paths": 2, "further_tops_looked_at": 5}}, "forms": [{"form": "A", "Al": {"neighbours_A": {"Cu": [2.49, 2.5, 2.5, 2.5, 2.52, 2.52, 2.56, 2.56, 2.56, 2.56, 2.59]}, "next_atom_beyond_those_A": 3.47, "Voronoi_volume_A3": 12.5, "from_the_nearest_Cu_site_A": 0.08, "Bader_charge_e": 1.74}, "emptiest_Cu_site_before_it_was_emptied": {"neighbours_A": {"Cu": [2.52, 2.52, 2.52, 2.52, 2.52, 2.52, 2.52, 2.52, 2.52, 2.52, 2.52, 2.52]}, "next_atom_beyond_those_A": 3.56, "Voronoi_volume_A3": 11.3}, "nearest_atom_to_that_site_now_A": 2.44, "Al_to_that_A": 2.44, "over_the_lowest_form_eV": {"r²SCAN+rVV10": 0.0}}, {"form": "B", "Al": {"neighbours_A": {"Cu": [2.53, 2.53, 2.53, 2.53, 2.53, 2.53, 2.53, 2.53, 2.54, 2.54, 2.54, 2.54]}, "next_atom_beyond_those_A": 3.56, "Voronoi_volume_A3": 11.5, "from_the_nearest_Cu_site_A": 0.01, "Bader_charge_e": 1.81}, "emptiest_Cu_site_before_it_was_emptied": {"neighbours_A": {"Cu": [2.52, 2.52, 2.52, 2.52, 2.52, 2.52, 2.52, 2.52, 2.52, 2.52, 2.52, 2.52]}, "next_atom_beyond_those_A": 3.56, "Voronoi_volume_A3": 11.3}, "nearest_atom_to_that_site_now_A": 2.48, "Al_to_that_A": 3.55, "over_the_lowest_form_eV": {"r²SCAN+rVV10": 0.02}}, {"form": "C", "Al": {"neighbours_A": {"Cu": [2.53, 2.53, 2.53, 2.53, 2.53, 2.53, 2.53, 2.53, 2.54, 2.54, 2.54, 2.57]}, "next_atom_beyond_those_A": 3.56, "Voronoi_volume_A3": 11.6, "from_the_nearest_Cu_site_A": 0.01, "Bader_charge_e": 1.78}, "emptiest_Cu_site_before_it_was_emptied": {"neighbours_A": {"Cu": [2.52, 2.52, 2.52, 2.52, 2.52, 2.52, 2.52, 2.52, 2.52, 2.52, 2.52, 2.52]}, "next_atom_beyond_those_A": 3.56, "Voronoi_volume_A3": 11.3}, "nearest_atom_to_that_site_now_A": 2.46, "Al_to_that_A": 5.03, "over_the_lowest_form_eV": {"r²SCAN+rVV10": 0.04}}], "lowest_form_over_the_lowest_state_of_Al_here_eV": {"r²SCAN+rVV10": 1.22, "rev-vdW-DF2": 1.07, "RPBE+D4": 1.66}, "main_hops": [{"hop": 1, "between_forms": ["A", "A"], "atoms_that_move_A": [["Al", 2.36]], "Al_at_the_top": {"neighbours_A": {"Cu": [2.34, 2.34, 2.34, 2.34, 2.72, 2.72, 2.72, 2.72]}, "next_atom_beyond_those_A": 3.29, "Voronoi_volume_A3": 14.3, "Bader_charge_e": 1.75}, "top_over_its_two_ends_eV": {"r²SCAN+rVV10": [0.69, 0.69]}, "top_over_the_lowest_form_eV": {"r²SCAN+rVV10": 0.69}}, {"hop": 2, "between_forms": ["A", "B"], "atoms_that_move_A": [["Cu", 2.45]], "Cu_at_the_top": {"neighbours_A": {"Cu": [2.32, 2.33, 2.34, 2.34, 2.69, 2.71, 2.72], "Al": [2.68]}, "next_atom_beyond_those_A": 3.28, "Voronoi_volume_A3": 14.2, "Bader_charge_e": 0.02}, "top_over_its_two_ends_eV": {"r²SCAN+rVV10": [0.79, 0.76]}, "top_over_the_lowest_form_eV": {"r²SCAN+rVV10": 0.79}}], "lowest_route_in_any_direction": {"hops_in_a_repeat": 7, "repeat_A": 2.52, "highest_hop": 2, "migration_barrier_eV": {"r²SCAN+rVV10": 0.79, "rev-vdW-DF2": 0.7, "RPBE+D4": 0.78}}}, {"defect": "Al as an interstitial, or on a site beside an interstitial Cu atom", "not_calculated": "The learned potential put this defect's forms, and any routes that it found, over 1 eV above another's."}], "at_the_interface": [{"defect": "Al on a site", "searched": {"PET-MAD": {"starts": 30, "forms": 14}, "r²SCAN+rVV10": {"forms": 8}}, "forms": [{"form": "A", "Al": {"height_A": -3.12, "neighbours_A": {"Cu": [2.52, 2.52, 2.53, 2.53, 2.53, 2.53, 2.54, 2.54, 2.55, 2.56, 2.57, 2.58]}, "next_atom_beyond_those_A": 3.55, "Voronoi_volume_A3": 11.6, "from_the_nearest_Cu_site_A": 0.01, "Bader_charge_e": 1.81}, "over_the_lowest_form_eV": {"r²SCAN+rVV10": 0.0}}, {"form": "B", "Al": {"height_A": -3.15, "neighbours_A": {"Cu": [2.52, 2.52, 2.52, 2.52, 2.52, 2.54, 2.54, 2.54, 2.54, 2.55, 2.56, 2.57]}, "next_atom_beyond_those_A": 3.5, "Voronoi_volume_A3": 11.5, "from_the_nearest_Cu_site_A": 0.02, "Bader_charge_e": 1.83}, "over_the_lowest_form_eV": {"r²SCAN+rVV10": 0.02}}, {"form": "C", "Al": {"height_A": -3.19, "neighbours_A": {"Cu": [2.49, 2.52, 2.52, 2.52, 2.52, 2.53, 2.53, 2.54, 2.54, 2.55, 2.56, 2.56]}, "next_atom_beyond_those_A": 3.48, "Voronoi_volume_A3": 11.5, "from_the_nearest_Cu_site_A": 0.02, "Bader_charge_e": 1.84}, "over_the_lowest_form_eV": {"r²SCAN+rVV10": 0.05}}], "lowest_form_over_the_lowest_state_of_Al_here_eV": {"r²SCAN+rVV10": 0.0, "rev-vdW-DF2": 0.0, "RPBE+D4": 0.0}}, {"defect": "Al in place of Cu, with one Cu vacancy", "searched": {"PET-MAD": {"starts": 292, "forms": 261, "paths": 343}, "r²SCAN+rVV10": {"forms": 27, "paths": 15, "further_tops_looked_at": 10}}, "forms": [{"form": "A", "Al": {"height_A": -3.17, "neighbours_A": {"Cu": [2.48, 2.48, 2.48, 2.5, 2.5, 2.52, 2.54, 2.55, 2.55, 2.56, 2.57]}, "next_atom_beyond_those_A": 3.44, "Voronoi_volume_A3": 12.3, "from_the_nearest_Cu_site_A": 0.11, "Bader_charge_e": 1.8}, "emptiest_Cu_site_before_it_was_emptied": {"height_A": -1.28, "neighbours_A": {"Cu": [2.46, 2.46, 2.46, 2.48, 2.48, 2.48, 2.5, 2.5, 2.5]}, "next_atom_beyond_those_A": 3.04, "Voronoi_volume_A3": 12.6}, "nearest_atom_to_that_site_now_A": 2.35, "Al_to_that_A": 2.35, "over_the_lowest_form_eV": {"r²SCAN+rVV10": 0.0}}, {"form": "B", "Al": {"height_A": -3.16, "neighbours_A": {"Cu": [2.51, 2.52, 2.52, 2.53, 2.53, 2.53, 2.54, 2.55, 2.55, 2.55, 2.55, 2.56]}, "next_atom_beyond_those_A": 3.5, "Voronoi_volume_A3": 11.5, "from_the_nearest_Cu_site_A": 0.03, "Bader_charge_e": 1.83}, "emptiest_Cu_site_before_it_was_emptied": {"height_A": -1.28, "neighbours_A": {"Cu": [2.46, 2.46, 2.46, 2.48, 2.48, 2.48, 2.5, 2.5, 2.5]}, "next_atom_beyond_those_A": 3.04, "Voronoi_volume_A3": 12.6}, "nearest_atom_to_that_site_now_A": 2.38, "Al_to_that_A": 4.26, "over_the_lowest_form_eV": {"r²SCAN+rVV10": 0.03}}, {"form": "C", "Al": {"height_A": -3.12, "neighbours_A": {"Cu": [2.48, 2.48, 2.5, 2.5, 2.52, 2.53, 2.56, 2.56, 2.57, 2.58, 2.58]}, "next_atom_beyond_those_A": 3.36, "Voronoi_volume_A3": 12.4, "from_the_nearest_Cu_site_A": 0.1, "Bader_charge_e": 1.77}, "emptiest_Cu_site_before_it_was_emptied": {"height_A": -1.23, "neighbours_A": {"Cu": [2.44, 2.46, 2.46, 2.48, 2.49, 2.5, 2.53, 2.53, 2.54], "S": [2.81, 2.95]}, "next_atom_beyond_those_A": 3.48, "Voronoi_volume_A3": 12.6}, "nearest_atom_to_that_site_now_A": 2.34, "Al_to_that_A": 2.36, "over_the_lowest_form_eV": {"r²SCAN+rVV10": 0.05}}, {"form": "D", "Al": {"height_A": -1.23, "neighbours_A": {"Cu": [2.48, 2.48, 2.49, 2.49, 2.5, 2.5, 2.53, 2.54], "S": [2.59]}, "next_atom_beyond_those_A": 3.28, "Voronoi_volume_A3": 13.8, "from_the_nearest_Cu_site_A": 0.08, "Bader_charge_e": 1.63}, "emptiest_Cu_site_before_it_was_emptied": {"height_A": -1.23, "neighbours_A": {"Cu": [2.44, 2.46, 2.46, 2.48, 2.49, 2.5, 2.53, 2.53, 2.54], "S": [2.81, 2.95]}, "next_atom_beyond_those_A": 3.48, "Voronoi_volume_A3": 12.6}, "nearest_atom_to_that_site_now_A": 2.35, "Al_to_that_A": 2.51, "over_the_lowest_form_eV": {"r²SCAN+rVV10": 0.44}}, {"form": "E", "Al": {"height_A": -1.21, "neighbours_A": {"Cu": [2.43, 2.48, 2.49, 2.51, 2.57, 2.58, 2.6, 2.61], "S": [2.6]}, "next_atom_beyond_those_A": 3.18, "Voronoi_volume_A3": 14.1, "from_the_nearest_Cu_site_A": 0.29, "Bader_charge_e": 1.58}, "emptiest_Cu_site_before_it_was_emptied": {"height_A": -1.15, "neighbours_A": {"Cu": [2.45, 2.48, 2.5, 2.51, 2.52, 2.52, 2.54, 2.54, 2.57], "S": [2.49]}, "next_atom_beyond_those_A": 3.21, "Voronoi_volume_A3": 12.5}, "nearest_atom_to_that_site_now_A": 2.16, "Al_to_that_A": 2.16, "over_the_lowest_form_eV": {"r²SCAN+rVV10": 0.54}}, {"form": "F", "Al": {"height_A": -1.24, "neighbours_A": {"Cu": [2.45, 2.47, 2.5, 2.5, 2.51, 2.52, 2.53, 2.57, 2.59], "S": [2.7]}, "next_atom_beyond_those_A": 3.15, "Voronoi_volume_A3": 12.8, "from_the_nearest_Cu_site_A": 0.21, "Bader_charge_e": 1.63}, "emptiest_Cu_site_before_it_was_emptied": {"height_A": -1.15, "neighbours_A": {"Cu": [2.44, 2.48, 2.49, 2.52, 2.53, 2.53, 2.53, 2.54, 2.55], "S": [2.5]}, "next_atom_beyond_those_A": 3.26, "Voronoi_volume_A3": 12.5}, "nearest_atom_to_that_site_now_A": 2.1, "Al_to_that_A": 4.13, "over_the_lowest_form_eV": {"r²SCAN+rVV10": 0.57}}, {"form": "G", "Al": {"height_A": -1.3, "neighbours_A": {"Cu": [2.42, 2.45, 2.47, 2.47, 2.48, 2.49, 2.54, 2.56], "S": [2.88, 3.0]}, "next_atom_beyond_those_A": 3.43, "Voronoi_volume_A3": 13.9, "from_the_nearest_Cu_site_A": 0.19, "Bader_charge_e": 1.59}, "emptiest_Cu_site_before_it_was_emptied": {"height_A": -1.15, "neighbours_A": {"Cu": [2.44, 2.48, 2.49, 2.52, 2.53, 2.53, 2.53, 2.54, 2.55], "S": [2.5]}, "next_atom_beyond_those_A": 3.26, "Voronoi_volume_A3": 12.5}, "nearest_atom_to_that_site_now_A": 2.16, "Al_to_that_A": 2.54, "over_the_lowest_form_eV": {"r²SCAN+rVV10": 0.59}}], "lowest_form_over_the_lowest_state_of_Al_here_eV": {"r²SCAN+rVV10": 0.37, "rev-vdW-DF2": 0.39, "RPBE+D4": 0.68}, "main_hops": [{"hop": 1, "between_forms": ["one that isn't listed", "one that isn't listed"], "atoms_that_move_A": [["Al", 2.51]], "Al_at_the_top": {"height_A": -1.22, "neighbours_A": {"Cu": [2.33, 2.34, 2.36, 2.6, 2.63], "S": [2.6]}, "next_atom_beyond_those_A": 3.19, "Voronoi_volume_A3": 15.9, "Bader_charge_e": 1.63}, "top_over_the_lowest_form_eV": {"r²SCAN+rVV10": 1.23}}, {"hop": 2, "between_forms": ["G", "D"], "atoms_that_move_A": [["Al", 2.52]], "Al_at_the_top": {"height_A": -1.3, "neighbours_A": {"Cu": [2.29, 2.31, 2.36]}, "next_atom_beyond_those_A": 2.61, "Voronoi_volume_A3": 15.9, "Bader_charge_e": 1.57}, "top_over_its_two_ends_eV": {"r²SCAN+rVV10": [0.65, 0.8]}, "top_over_the_lowest_form_eV": {"r²SCAN+rVV10": 1.24}}, {"hop": 3, "between_forms": ["one that isn't listed", "one that isn't listed"], "atoms_that_move_A": [["Cu", 2.62]], "Cu_at_the_top": {"height_A": -1.16, "neighbours_A": {"Cu": [2.32, 2.35], "Al": [2.32]}, "next_atom_beyond_those_A": 2.67, "Voronoi_volume_A3": 16.0, "Bader_charge_e": -0.13}, "top_over_the_lowest_form_eV": {"r²SCAN+rVV10": 1.27}}, {"hop": 4, "between_forms": ["E", "F"], "atoms_that_move_A": [["Cu", 2.55]], "Cu_at_the_top": {"height_A": -1.15, "neighbours_A": {"Cu": [2.28, 2.33, 2.37]}, "next_atom_beyond_those_A": 2.66, "Voronoi_volume_A3": 15.9, "Bader_charge_e": 0.14}, "top_over_its_two_ends_eV": {"r²SCAN+rVV10": [0.74, 0.71]}, "top_over_the_lowest_form_eV": {"r²SCAN+rVV10": 1.28}}], "lowest_route_along_[-101]": {"hops_in_a_repeat": 28, "repeat_A": {"[-101]": 1.26, "[1-21]": 10.9}, "highest_hop": 4, "migration_barrier_eV": {"r²SCAN+rVV10": 1.28, "rev-vdW-DF2": 1.05, "RPBE+D4": 1.23}}, "lowest_route_along_[1-21]": {"hops_in_a_repeat": 28, "repeat_A": {"[-101]": 1.26, "[1-21]": 10.9}, "highest_hop": 4, "migration_barrier_eV": {"r²SCAN+rVV10": 1.28, "rev-vdW-DF2": 1.05, "RPBE+D4": 1.23}}}, {"defect": "Al as an interstitial, or on a site beside an interstitial Cu atom", "not_calculated": "The learned potential put this defect's forms, and any routes that it found, over 1 eV above another's."}], "result": {"in the perfect crystal": {"carried_in_r²SCAN+rVV10_by": "Al in place of Cu, with one Cu vacancy", "activation_energy_eV": {"r²SCAN+rVV10": 2.0, "rev-vdW-DF2": 1.77, "RPBE+D4": 2.44}}, "along [-101]": {"carried_in_r²SCAN+rVV10_by": "Al in place of Cu, with one Cu vacancy", "activation_energy_eV": {"r²SCAN+rVV10": 1.65, "rev-vdW-DF2": 1.44, "RPBE+D4": 1.91}}, "along [1-21]": {"carried_in_r²SCAN+rVV10_by": "Al in place of Cu, with one Cu vacancy", "activation_energy_eV": {"r²SCAN+rVV10": 1.65, "rev-vdW-DF2": 1.44, "RPBE+D4": 1.91}}, "segregation_energy_eV_negative_if_bound": {"r²SCAN+rVV10": 0.06, "rev-vdW-DF2": 0.08, "RPBE+D4": 0.04}, "easiest_top_over_the_lowest_state_in_the_perfect_crystal_eV": {"r²SCAN+rVV10": 1.71, "rev-vdW-DF2": 1.52, "RPBE+D4": 1.95}, "easiest_direction_less_the_perfect_crystal_eV": {"r²SCAN+rVV10": -0.36, "rev-vdW-DF2": -0.33, "RPBE+D4": -0.53}, "agreement": "The methods agree on the sign. In r²SCAN+rVV10, rev-vdW-DF2 and RPBE+D4 the activation energy is lower along the interface. They span 0.20 eV, or 38% of the largest.", "with_the_segregation_energy_counted": {"about": "That difference plus the segregation energy is the change in the activation energy of the flux of Al, while it's dilute and in equilibrium with the perfect crystal. A strongly bound one soon fills its sites, and then gains less.", "easiest_direction_less_the_perfect_crystal_eV": {"r²SCAN+rVV10": -0.3, "rev-vdW-DF2": -0.25, "RPBE+D4": -0.49}, "agreement": "The methods agree on the sign. In r²SCAN+rVV10, rev-vdW-DF2 and RPBE+D4 that flux has a lower activation energy along the interface. They span 0.24 eV, or 49% of the largest."}, "log10_rates": {"about": "The common logarithm of (kT/h) exp(−E/kT), per second, with that activation energy as E. The prefactor is assumed, and entropies and correlation are left out, so it may be off by a few powers of ten.", "at_100_C": {"easiest direction": {"r²SCAN+rVV10": -9.4, "rev-vdW-DF2": -6.6, "RPBE+D4": -12.9, "spread": 6.3}, "perfect crystal": {"r²SCAN+rVV10": -14.1, "rev-vdW-DF2": -11.0, "RPBE+D4": -20.1, "spread": 9.1}}, "at_400_C": {"easiest direction": {"r²SCAN+rVV10": 0.8, "rev-vdW-DF2": 2.4, "RPBE+D4": -1.2, "spread": 3.6}, "perfect crystal": {"r²SCAN+rVV10": -1.8, "rev-vdW-DF2": -0.1, "RPBE+D4": -5.1, "spread": 5.0}}}}, "structures": {"of": "Al in place of Cu, with one Cu vacancy, at the interface, relaxed in r²SCAN+rVV10", "cell_A": [[-10.0695, 4.3602, 0.0], [1.2587, -10.9005, 0.0], [0.0, 0.0, 24.2559]], "interface_at_z_A": 12.13, "symbols": "S S S S S S S S S S S S Cu Cu Cu Cu Cu Cu Cu Cu Cu Cu Cu Cu Cu Cu Cu Cu Cu Cu Cu S S S S S S S S S S S S Mo Mo Mo Mo Mo Mo Mo Mo Mo Mo Mo Mo S S S S S S S S S S S S S S S S S S S S S S S S Mo Mo Mo Mo Mo Mo Mo Mo Mo Mo Mo Mo Cu Cu Cu Cu Cu Cu Cu Cu Cu Cu Cu Cu Cu Cu Cu Cu Cu Cu Cu Cu Cu Cu Cu Cu Cu Cu Cu Cu Cu Cu Cu Cu Cu Cu Cu Cu Cu Cu Cu Cu Cu Cu Cu Cu Cu Cu Cu Cu Cu Cu Cu Cu Cu Cu Cu Cu Cu Cu Cu Cu Cu Cu Cu Cu Cu Cu Cu Cu Cu Cu Cu Cu Cu Cu Cu Cu Cu Cu Cu Cu Cu Cu Cu Cu Cu Cu Cu Cu Cu Cu Cu Cu Cu Al", "lowest_form_A": [[8.03, 0.02, 22.65], [7.43, 5.4, 22.65], [6.18, 2.54, 22.6], [4.92, -0.33, 22.66], [6.81, -2.91, 22.71], [4.33, 5.06, 22.66], [3.08, 2.19, 22.65], [2.4, 7.62, 22.72], [1.15, 4.72, 22.71], [-0.12, 1.81, 22.71], [1.77, -0.74, 22.71], [-0.78, 7.24, 22.66], [6.22, -1.84, 0.75], [4.94, 0.29, 0.67], [3.61, 2.48, 0.67], [9.93, -3.97, 0.81], [8.74, -1.82, 0.81], [7.51, 0.34, 0.67], [6.18, 2.54, 0.63], [4.85, 4.73, 0.67], [3.63, 6.9, 0.78], [2.38, 0.31, 0.76], [1.13, 2.5, 0.81], [-0.06, 4.72, 0.76], [8.74, 2.59, 0.67], [7.41, 4.79, 0.67], [6.15, 6.94, 0.76], [2.37, 4.69, 0.75], [1.16, 6.92, 0.78], [-0.12, 9.12, 0.75], [2.41, 9.05, 0.78], [8.26, -1.81, 13.22], [7.63, 3.6, 13.31], [6.38, 0.75, 13.31], [5.13, -2.16, 13.18], [5.79, 6.13, 13.26], [4.54, 3.26, 13.31], [3.27, 0.4, 13.26], [2.64, 5.79, 13.19], [1.38, 2.91, 13.22], [0.1, -0.03, 13.22], [0.71, 8.34, 13.18], [-0.58, 5.44, 13.25], [8.06, -0.01, 14.85], [7.45, 5.44, 14.85], [6.18, 2.54, 14.9], [4.92, -0.37, 14.84], [6.81, -2.92, 14.8], [4.3, 5.08, 14.84], [3.04, 2.19, 14.86], [2.4, 7.63, 14.77], [1.14, 4.72, 14.81], [-0.11, 1.81, 14.8], [1.78, -0.73, 14.8], [-0.74, 7.26, 14.84], [8.28, -1.85, 16.37], [7.68, 3.64, 16.43], [6.39, 0.69, 16.43], [5.12, -2.21, 16.35], [5.76, 6.18, 16.39], [4.49, 3.28, 16.43], [3.23, 0.35, 16.39], [2.6, 5.83, 16.36], [1.33, 2.91, 16.38], [0.12, 0.01, 16.37], [0.75, 8.36, 16.35], [-0.52, 5.44, 16.39], [8.08, -0.03, 19.52], [7.44, 5.46, 19.52], [6.18, 2.54, 19.47], [4.9, -0.39, 19.52], [6.8, -2.9, 19.55], [4.28, 5.11, 19.52], [3.01, 2.17, 19.52], [2.4, 7.62, 19.56], [1.16, 4.71, 19.55], [-0.12, 1.81, 19.56], [1.76, -0.74, 19.55], [-0.72, 7.25, 19.52], [8.27, -1.82, 21.11], [7.65, 3.62, 21.04], [6.38, 0.72, 21.04], [5.12, -2.18, 21.11], [5.76, 6.17, 21.09], [4.51, 3.27, 21.04], [3.24, 0.36, 21.09], [2.62, 5.81, 21.11], [1.36, 2.9, 21.11], [0.1, -0.01, 21.11], [0.72, 8.34, 21.11], [-0.53, 5.44, 21.08], [7.45, -2.54, 2.81], [6.2, -0.36, 2.74], [4.93, 1.8, 2.7], [1.13, -0.36, 2.81], [-0.12, 1.81, 2.85], [8.71, -0.35, 2.79], [7.44, 1.82, 2.7], [6.16, 3.99, 2.7], [4.91, 6.16, 2.77], [3.67, -0.37, 2.77], [2.41, 1.8, 2.79], [1.14, 3.98, 2.82], [-0.12, 6.18, 2.77], [8.67, 4.01, 2.74], [7.42, 6.18, 2.79], [3.66, 3.97, 2.74], [2.4, 6.16, 2.79], [1.13, 8.36, 2.79], [3.67, 8.36, 2.79], [4.93, -1.08, 4.82], [3.67, 1.09, 4.82], [2.41, 3.26, 4.83], [8.69, -3.28, 4.86], [7.43, -1.08, 4.83], [6.18, 1.1, 4.79], [4.92, 3.26, 4.79], [3.66, 5.43, 4.82], [2.4, 7.63, 4.82], [1.15, 1.09, 4.86], [-0.12, 3.28, 4.86], [8.68, 1.1, 4.82], [7.42, 3.26, 4.79], [6.17, 5.43, 4.82], [4.92, 7.62, 4.83], [1.13, 5.45, 4.83], [-0.14, 7.63, 4.81], [8.68, 5.44, 4.83], [1.14, 9.81, 4.83], [6.18, -1.81, 6.87], [4.92, 0.37, 6.89], [3.67, 2.54, 6.9], [9.95, -4.01, 6.89], [8.68, -1.82, 6.89], [7.42, 0.37, 6.89], [6.17, 2.54, 6.9], [4.92, 4.7, 6.9], [3.66, 6.9, 6.86], [2.41, 0.36, 6.88], [1.14, 2.54, 6.89], [-0.14, 4.73, 6.89], [8.67, 2.54, 6.89], [7.42, 4.7, 6.89], [6.17, 6.88, 6.89], [2.4, 4.72, 6.89], [1.12, 6.9, 6.86], [-0.13, 9.08, 6.87], [2.4, 9.09, 6.86], [7.4, -2.56, 8.91], [6.17, -0.38, 8.96], [4.92, 1.8, 8.99], [1.15, -0.38, 8.91], [-0.13, 1.8, 8.9], [8.67, -0.35, 8.94], [7.42, 1.82, 8.99], [6.16, 3.98, 8.99], [4.89, 6.16, 8.94], [3.68, -0.38, 8.93], [2.41, 1.8, 8.94], [1.13, 4.0, 8.93], [-0.13, 6.2, 8.94], [8.69, 4.0, 8.96], [7.42, 6.15, 8.93], [3.64, 3.98, 8.98], [1.15, 8.36, 8.91], [3.64, 8.36, 8.91], [8.66, -3.28, 10.91], [7.46, -1.14, 10.97], [6.21, 1.04, 11.04], [1.16, 9.77, 10.92], [1.12, 1.06, 10.91], [-0.13, 3.24, 10.91], [8.74, 1.1, 11.01], [7.44, 3.31, 11.04], [6.11, 5.48, 11.01], [4.92, -1.19, 10.98], [3.64, 1.0, 11.01], [2.34, 3.21, 10.98], [1.13, 5.46, 10.96], [-0.04, 7.68, 10.97], [8.69, 5.49, 10.97], [4.87, 3.23, 11.05], [3.57, 5.44, 11.01], [4.85, 7.6, 10.92], [2.38, 6.22, 8.96]], "top_of_the_easiest_route_A": [[8.03, 0.02, 22.65], [7.43, 5.4, 22.65], [6.18, 2.54, 22.6], [4.92, -0.33, 22.66], [6.81, -2.91, 22.71], [4.33, 5.06, 22.66], [3.08, 2.19, 22.65], [2.4, 7.62, 22.72], [1.15, 4.72, 22.71], [-0.12, 1.81, 22.71], [1.77, -0.74, 22.71], [-0.78, 7.24, 22.66], [6.22, -1.84, 0.75], [4.94, 0.29, 0.67], [3.61, 2.48, 0.67], [9.93, -3.97, 0.81], [8.74, -1.82, 0.81], [7.51, 0.34, 0.67], [6.18, 2.54, 0.63], [4.85, 4.73, 0.67], [3.63, 6.9, 0.78], [2.38, 0.31, 0.76], [1.13, 2.5, 0.81], [-0.06, 4.72, 0.76], [8.74, 2.59, 0.67], [7.41, 4.79, 0.67], [6.15, 6.94, 0.76], [2.37, 4.69, 0.75], [1.16, 6.92, 0.78], [-0.12, 9.12, 0.75], [2.41, 9.05, 0.78], [8.3, -1.86, 13.25], [7.63, 3.62, 13.33], [6.38, 0.75, 13.26], [5.17, -2.19, 13.2], [5.78, 6.12, 13.32], [4.54, 3.28, 13.32], [3.27, 0.38, 13.23], [2.65, 5.79, 13.26], [1.38, 2.91, 13.24], [0.1, -0.05, 13.27], [0.7, 8.34, 13.24], [-0.57, 5.45, 13.25], [8.06, -0.01, 14.84], [7.45, 5.43, 14.9], [6.18, 2.53, 14.9], [4.93, -0.37, 14.82], [6.82, -2.93, 14.84], [4.3, 5.08, 14.89], [3.04, 2.18, 14.85], [2.41, 7.63, 14.81], [1.14, 4.72, 14.83], [-0.09, 1.8, 14.84], [1.79, -0.74, 14.83], [-0.75, 7.26, 14.87], [8.29, -1.83, 16.39], [7.66, 3.62, 16.46], [6.39, 0.69, 16.41], [5.13, -2.19, 16.38], [5.76, 6.18, 16.44], [4.49, 3.26, 16.45], [3.26, 0.35, 16.39], [2.59, 5.83, 16.4], [1.35, 2.91, 16.4], [0.13, 0.0, 16.41], [0.75, 8.35, 16.39], [-0.54, 5.43, 16.4], [8.08, -0.02, 19.52], [7.44, 5.47, 19.52], [6.18, 2.54, 19.47], [4.9, -0.38, 19.52], [6.8, -2.9, 19.55], [4.28, 5.11, 19.52], [3.01, 2.17, 19.52], [2.4, 7.63, 19.56], [1.16, 4.72, 19.55], [-0.12, 1.81, 19.56], [1.76, -0.74, 19.55], [-0.72, 7.26, 19.52], [8.27, -1.82, 21.11], [7.65, 3.62, 21.04], [6.38, 0.73, 21.04], [5.12, -2.18, 21.11], [5.76, 6.17, 21.08], [4.51, 3.27, 21.04], [3.24, 0.36, 21.09], [2.62, 5.81, 21.11], [1.36, 2.91, 21.11], [0.09, -0.01, 21.11], [0.72, 8.35, 21.11], [-0.54, 5.44, 21.08], [7.43, -2.5, 2.81], [6.19, -0.32, 2.73], [4.91, 1.84, 2.69], [1.12, -0.32, 2.81], [-0.13, 1.85, 2.86], [8.69, -0.32, 2.79], [7.43, 1.86, 2.69], [6.15, 4.03, 2.7], [4.9, 6.19, 2.77], [3.66, -0.33, 2.76], [2.39, 1.84, 2.79], [1.13, 4.02, 2.82], [-0.14, 6.22, 2.76], [8.66, 4.05, 2.74], [7.4, 6.21, 2.79], [3.64, 4.0, 2.74], [2.38, 6.19, 2.79], [1.12, 8.4, 2.79], [3.66, 8.39, 2.79], [4.9, -1.01, 4.8], [3.64, 1.17, 4.8], [2.38, 3.34, 4.84], [8.66, -3.21, 4.87], [7.41, -1.01, 4.83], [6.16, 1.17, 4.77], [4.9, 3.33, 4.79], [3.64, 5.5, 4.82], [2.38, 7.7, 4.82], [1.12, 1.16, 4.86], [-0.15, 3.35, 4.87], [8.66, 1.18, 4.81], [7.4, 3.34, 4.79], [6.15, 5.5, 4.83], [4.89, 7.69, 4.83], [1.11, 5.52, 4.83], [-0.16, 7.7, 4.81], [8.65, 5.52, 4.84], [1.12, 9.89, 4.82], [6.12, -1.7, 6.85], [4.88, 0.49, 6.84], [3.63, 2.65, 6.88], [9.91, -3.9, 6.9], [8.64, -1.71, 6.91], [7.4, 0.49, 6.86], [6.14, 2.65, 6.89], [4.88, 4.8, 6.89], [3.62, 7.01, 6.87], [2.37, 0.47, 6.88], [1.11, 2.65, 6.9], [-0.17, 4.83, 6.9], [8.65, 2.66, 6.88], [7.39, 4.82, 6.9], [6.13, 7.0, 6.9], [2.37, 4.83, 6.88], [1.09, 7.0, 6.86], [-0.16, 9.18, 6.87], [2.36, 9.19, 6.86], [7.3, -2.37, 8.94], [6.12, -0.16, 8.85], [4.88, 1.95, 8.97], [1.1, -0.24, 8.91], [-0.19, 1.96, 8.93], [8.59, -0.23, 9.0], [7.41, 1.98, 8.97], [6.12, 4.12, 9.0], [4.84, 6.25, 8.91], [3.66, -0.24, 8.92], [2.38, 1.92, 8.93], [1.09, 4.14, 8.92], [-0.18, 6.33, 8.93], [8.64, 4.16, 8.97], [7.36, 6.32, 8.96], [3.6, 4.1, 8.96], [2.35, 6.33, 8.91], [1.1, 8.5, 8.88], [3.61, 8.53, 8.93], [6.19, 1.29, 10.99], [1.12, 9.99, 10.89], [1.07, 1.25, 10.91], [-0.15, 3.46, 10.92], [8.7, 1.28, 11.01], [7.44, 3.48, 11.05], [6.09, 5.58, 11.04], [6.14, -1.08, 10.98], [3.66, 1.14, 10.99], [2.3, 3.35, 10.98], [1.07, 5.63, 10.91], [-0.11, 7.87, 10.98], [8.62, 5.71, 11.01], [4.82, 3.39, 11.05], [3.48, 5.52, 10.99], [2.35, 7.83, 10.9], [4.75, 7.55, 10.91], [8.5, -2.94, 10.94]]}, "run_times": ["r²SCAN+rVV10 stresses of the perfect crystal, for its lattice, in the DFT code (1 atoms): 5 s on 16 vCPUs (AMD EPYC).", "search for forms and paths on the learned potential PET-MAD, 17 runs (107 to 186 atoms): 2 to 3,214 s each on 8 vCPUs (AMD EPYC, Intel Xeon).", "search for forms and paths on the learned potential PET-MAD, 2 runs (185 to 187 atoms): 3,464 to 6,578 s each on 16 vCPUs (AMD EPYC).", "force constants on the learned potential PET-MAD, from which DFT's optimiser starts, 12 runs (185 to 186 atoms): 93 to 578 s each on 8 vCPUs (AMD EPYC, Intel Xeon).", "r²SCAN+rVV10 relaxations of forms, paths and saddles in the DFT code, 15 runs (185 to 186 atoms): 10 to 178 s each on one H100.", "r²SCAN+rVV10 single point, with a search for lower electronic states, in the DFT code, 19 runs (107 to 186 atoms): 34 to 57 s each on one H100.", "rev-vdW-DF2 stresses of the perfect crystal, for its lattice, in the DFT code (1 atoms): 6 s on 16 vCPUs (AMD EPYC).", "rev-vdW-DF2 single point, with a search for lower electronic states, in the DFT code, 6 runs (185 to 186 atoms): 30 to 35 s each on one H100.", "RPBE+D4 stresses of the perfect crystal, for its lattice, in the DFT code (1 atoms): 6 s on 16 vCPUs (AMD EPYC).", "RPBE+D4 single point, with a search for lower electronic states, in the DFT code, 6 runs (185 to 186 atoms): 30 to 50 s each on one H100.", "r²SCAN+rVV10 single point, with a search for lower electronic states, in the DFT code, 2 runs (108 to 186 atoms): 34 to 58 s each on one H200.", "rev-vdW-DF2 single point, with a search for lower electronic states, in the DFT code (186 atoms): 30 s on one H200.", "RPBE+D4 single point, with a search for lower electronic states, in the DFT code (186 atoms): 29 s on one H200.", "r²SCAN+rVV10 relaxations of forms, paths and saddles in the DFT code, 9 runs (107 to 108 atoms): 69 to 622 s each on 8 vCPUs (AMD EPYC, Intel Xeon).", "r²SCAN+rVV10 single point, with a search for lower electronic states, in the DFT code (108 atoms): 961 s on 16 vCPUs (Intel Xeon).", "rev-vdW-DF2 single point, with a search for lower electronic states, in the DFT code, 5 runs (107 to 108 atoms): 411 to 697 s each on 8 vCPUs (AMD EPYC, AMD EPYC 9755, Intel Xeon).", "RPBE+D4 single point, with a search for lower electronic states, in the DFT code, 5 runs (107 to 108 atoms): 281 to 608 s each on 8 vCPUs (AMD EPYC, AMD EPYC 9755, Intel Xeon)."]}